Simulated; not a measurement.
{"property": "nucleation of a metal on a surface: a small cluster, flat against heaped", "metal": "Sn", "atoms": 4, "substrate": "TiN(111), with a full layer of NH in the places of the next N", "series": ["Sn clusters on TiN(111), with a full layer of NH in the places of the next N, by the number of atoms", "Clusters of 4 atoms on TiN(111), with a full layer of NH in the places of the next N, by the metal", "Clusters of 4 Sn atoms, by the substrate"], "slab": "The slab was cut from the bulk crystal, with 7 atomic layers, of which 4 are Ti. The lowest 3 are held at the bulk's places. A held layer of O covers its back. Its cell has 120 atoms. The full, ordered layer is an idealised ending.", "method": "Plane-wave PAW DFT, with a dipole correction, a 3×3 k-mesh and 0.15 eV of Gaussian smearing, from which the energies are extrapolated to none. r²SCAN+rVV10 (cutoff 570 eV) chose the structures. RPBE (510 eV) and PBEsol (510 eV) relaxed those again wherever they give a value, with no wider search. All are on r²SCAN+rVV10's lattice. In the DFT code each final energy had a search for lower electronic states with collinear spins, which doesn't try every magnetic order. There is no spin–orbit, zero-point or thermal term, and no vibrations were calculated. The free atom is in each method's lowest state, which needn't be the real atom's.", "search": "The learned potentials PET-MAD-S v1.6.0 and PET-OMat-S v1.0.0 (with D3) and a third one relaxed 522 random, grown and altered starts, some of them as deep as the lone adatom, and any that split or came within 4.3 Å of its periodic image was dropped. r²SCAN+rVV10 at 450 eV on a 2×2 k-mesh shifted off Γ began to relax 18 of their low structures, and went on with 8, of which 4 had the full settings. A potential also chose some of the relaxations' steps, but every structure here ends on DFT's own forces (at most 0.06 eV/Å, or 0.08 in the other relaxed methods).", "definitions": "A cluster is heaped if an atom sits on top of others, or stands over 1.2 Å above one and clearly further from the slab, so an upright one counts. Any other is called flat, and can be tilted, puckered or even three-dimensional. Either may be a saddle. One under which a bond of the slab has parted counts apart, as reacted. Reactions, alloying and defects weren't searched for. But for their difference, the energies are of the lower of flat and heaped, and a positive binding is a gain.", "known_errors": "This method missed our own marks against measurements. In r²SCAN+rVV10, dimers' binding on metals had a median error of 47% (0.09 eV; always guessing the measured median gives 34%), too strong in 6 of 14, with the right sign in 10 of 11 changes over 0.1 eV. Lone atoms' binding, nearly all on metals, had a median error of 26% (0.53 eV; always guessing the measured median gives 15%), too strong in 21 of 26, with the right sign in 48 of 62 changes over 0.1 eV. Whether the flat cluster of six is the lower gave the observed wetting in 50 of 59 pairs, and wrongly said 'wets' in 9 and 'does not wet' in 0, while guessing that metals alone are wetted gets 50. No nitride, silica or passivated face was among these. A search of twice the effort from another seed, on 25 random pairs of this sort, ended over 0.1 eV lower for 8 of 129 structures and as much higher for 1 (by at most 1.2 eV, or 11% of that one's binding against free atoms). It found 6 forms that the first hadn't, and missed 3. With a denser mesh (and a metal one layer thicker) or a wider sheet, the binding per atom of 12 clusters of four against free atoms moved by at most 0.09 eV (2%). Heaped less flat moved by at most 0.11 eV (10% of its mean size), but for one case whose new search missed the lowest heap, by 2.0 eV.", "doubts": ["Some of these results are doubtful; see the notes after them."], "energies_eV": {"heaped less flat, for the whole cluster (positive if flat is lower)": {"r²SCAN+rVV10": 0.01, "RPBE": 0.28, "PBEsol": -0.13}, "binding per atom, against lone adatoms": {"r²SCAN+rVV10": 0.12, "RPBE": 0.43, "PBEsol": -0.12}, "binding of the last atom, against a lone adatom": {"r²SCAN+rVV10": 1.15, "RPBE": 1.41, "PBEsol": 1.07}, "binding per atom, against free atoms": {"r²SCAN+rVV10": 2.59, "RPBE": 2.14, "PBEsol": 2.72}, "binding against two clusters, of 2 and 2 atoms": {"r²SCAN+rVV10": 1.59, "RPBE": 2.75, "PBEsol": 0.6}}, "agreement_on_the_sign": {"heaped less flat, for the whole cluster (positive if flat is lower)": "the methods disagree", "binding per atom, against lone adatoms": "the methods disagree"}, "structures_in_r²SCAN+rVV10": {"surface_cell_ang": [[10.35, 0.0], [-5.17, 8.96]], "flat": {"shape": "planar", "raised_atoms": 0, "distances_between_neighbours_ang": [2.83, 2.84, 2.84, 2.84, 2.93], "each_atom's_nearest_in_the_slab_ang": ["H 3.01, H 3.03, H 3.09", "H 3.00, H 3.00, H 3.05", "H 2.97, H 3.07, H 3.11", "H 2.88, H 3.00, H 3.12"], "heights_over_the_clean_slab's_highest_atom_but_H_ang": [3.52, 3.52, 3.53, 3.48], "largest_move_of_a_slab_atom_but_H_ang": 0.02, "bader_charge_e": -0.26, "atoms'_Hirshfeld_moments_muB": [0.0, -0.2, 0.0, -0.2], "moment_of_the_cell_muB": -0.5, "work_function_eV": 4.23, "binding_within_the_cluster_lifted_off_and_frozen_eV": 9.1, "binding_of_that_frozen_cluster_to_the_slab_eV": 1.26, "distance_to_its_periodic_image_ang": 5.5, "atoms_from_its_middle_ang": ["Sn 0.04 -1.47 0.01", "Sn -2.43 -0.07 0.00", "Sn -0.04 1.46 0.02", "Sn 2.43 0.07 -0.03"], "nearest_slab_atoms_ang": ["H 0.95 -0.05 -2.51", "H -1.62 1.40 -2.49", "H -1.62 -1.53 -2.49", "H 3.54 1.39 -2.49", "H -4.19 -0.06 -2.49", "H 0.98 2.91 -2.49", "H 0.98 -3.02 -2.49", "H 3.53 -1.51 -2.49"]}, "heaped": {"shape": "planar", "raised_atoms": 1, "distances_between_neighbours_ang": [2.8, 2.8, 2.93, 2.93, 2.94], "each_atom's_nearest_in_the_slab_ang": ["H 2.70, H 3.07, H 3.09", "H 2.70, H 3.08, H 3.09", "N 2.34, H 2.38, H 2.69", "H 3.28"], "heights_over_the_clean_slab's_highest_atom_but_H_ang": [3.36, 3.36, 2.34, 3.94], "largest_move_of_a_slab_atom_but_H_ang": 0.17, "bader_charge_e": 0.08, "atoms'_Hirshfeld_moments_muB": [0.0, 0.0, 0.0, 0.0], "moment_of_the_cell_muB": 0.0, "work_function_eV": 4.22, "binding_within_the_cluster_lifted_off_and_frozen_eV": 9.02, "binding_of_that_frozen_cluster_to_the_slab_eV": 1.32, "distance_to_its_periodic_image_ang": 5.9, "atoms_from_its_middle_ang": ["Sn -1.28 0.74 0.11", "Sn 1.28 -0.73 0.11", "Sn -1.15 -2.01 -0.91", "Sn 1.15 2.00 0.69"], "nearest_slab_atoms_ang": ["N -0.72 -1.25 -3.08", "H -0.29 -0.50 -2.52", "H -0.72 -4.31 -2.25", "H 1.91 0.42 -2.25", "H -3.37 -2.78 -2.25", "H -0.59 1.86 -2.25", "H -3.26 0.32 -2.22", "H 1.91 -2.66 -2.22", "N -0.69 -4.21 -3.26", "N -3.29 -2.71 -3.26", "H 1.90 3.28 -2.23"]}}, "lone_adatom": {"binding_against_the_free_atom_eV": {"r²SCAN+rVV10": 2.46, "RPBE": 1.71, "PBEsol": 2.85}, "in_r²SCAN+rVV10": {"each_atom's_nearest_in_the_slab_ang": ["N 2.17, N 2.17, N 2.17"], "heights_over_the_clean_slab's_highest_atom_but_H_ang": [1.52], "largest_move_of_a_slab_atom_but_H_ang": 0.15, "bader_charge_e": 1.15, "atoms'_Hirshfeld_moments_muB": [0.0], "moment_of_the_cell_muB": 0.0, "work_function_eV": 2.59}}, "free_atom's_unpaired_electrons": {"r²SCAN+rVV10": 2.0, "RPBE": 2.0, "PBEsol": 2.0}, "clean_slab_in_r²SCAN+rVV10": {"work_function_eV": 2.51}, "other_runs": "Those of the lone adatom, the clean slab and the other references are in this pair's record of two atoms, and each smaller cluster's in its own.", "notes_on_the_results": {"doubts": ["The flat cluster rests on top of the surface's caps, 1.1 Å higher than the foot of the heaped one, which reaches between them, so heaped less flat isn't a preference of shape. Starts at the lone adatom's depth left no lower intact flat one, though a flat one between them may have been missed.", "The lowest cluster of 2 lies at another depth than this size's, by over 1.5 Å. So a binding that counts from such a one includes a change of place, and can be large and of either sign.", "The program questioned the state or energy of the free atom in PBEsol (fractionally_occupied_shell)."]}, "run_times": ["relaxations with a learned potential, and not DFT, 5 runs (124 atoms): 1 to 11 s each on one shared H100.", "search for a cluster's structures on the learned potential PET-MAD-S v1.6.0 (124 atoms): 703 s on 8 vCPUs (AMD EPYC).", "search for a cluster's structures on the learned potential PET-OMat-S v1.0.0 (124 atoms): 693 s on 8 vCPUs (AMD EPYC).", "r²SCAN+rVV10 points of a first look at a cluster, in the DFT code, 4 runs (124 atoms): 121 to 235 s each on 8 vCPUs (AMD EPYC 9755, Intel Xeon).", "r²SCAN+rVV10 points of a first look at a cluster (first steps chosen on PET-MAD-S v1.6.0, corrected to them), in the DFT code, 8 runs (124 atoms): 80 to 229 s each on 8 vCPUs (AMD EPYC, AMD EPYC 9755).", "r²SCAN+rVV10 points of a first look at a cluster (first steps chosen on PET-OMat-S v1.0.0, corrected to them), in the DFT code, 6 runs (124 atoms): 78 to 227 s each on 8 vCPUs (AMD EPYC, AMD EPYC 9755, Intel Xeon).", "r²SCAN+rVV10 points that relax a cluster (first steps chosen on PET-OMat-S v1.0.0, corrected to them), in the DFT code (124 atoms): 153 s on 8 vCPUs (AMD EPYC 9755).", "r²SCAN+rVV10 points that relax a cluster (first steps chosen on PET-MAD-S v1.6.0, corrected to them), in the DFT code (124 atoms): 495 s on 8 vCPUs (AMD EPYC 9755).", "r²SCAN+rVV10 points that relax a cluster, with the search for lower states (first steps chosen on PET-OMat-S v1.0.0, corrected to them), in the DFT code (124 atoms): 2,444 s on 32 vCPUs (AMD EPYC 9755).", "r²SCAN+rVV10 points that relax a cluster, with the search for lower states (first steps chosen on PET-MAD-S v1.6.0, corrected to them), in the DFT code (124 atoms): 2,107 s on 32 vCPUs (AMD EPYC 9755).", "r²SCAN+rVV10 points that relax a cluster, with the search for lower states, in the DFT code, 2 runs (124 atoms): 843 to 1,055 s each on 32 vCPUs (AMD EPYC 9755).", "search for a cluster's structures at the lone adatom's depth, on the learned potential PET-MAD-S v1.6.0 (124 atoms): 123 s on 16 vCPUs (Intel Xeon).", "search for a cluster's structures at the lone adatom's depth, on the learned potential PET-OMat-S v1.0.0 (124 atoms): 76 s on 16 vCPUs (Intel Xeon).", "RPBE points that relax a cluster, with the search for lower states (first steps chosen on PET-OMat-S v1.0.0, corrected to them), in the DFT code (124 atoms): 1,364 s on 32 vCPUs (AMD EPYC 9755).", "PBEsol points that relax a cluster, with the search for lower states (first steps chosen on PET-OMat-S v1.0.0, corrected to them), in the DFT code (124 atoms): 524 s on 32 vCPUs (Intel Xeon).", "r²SCAN+rVV10 single points of a cluster lifted off its slab, with the search for lower states, in the DFT code, 2 runs (4 atoms): 58 to 188 s each on 8 vCPUs (AMD EPYC, Intel Xeon).", "RPBE points that relax a cluster, with the search for lower states, in the DFT code (124 atoms): 520 s on 32 vCPUs (AMD EPYC 9755).", "PBEsol points that relax a cluster, with the search for lower states, in the DFT code (124 atoms): 195 s on 32 vCPUs (AMD EPYC)."]}